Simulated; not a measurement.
{"formula": "Rb2MgAt4", "space_group": "I4/mmm", "property": "relaxed structure and formation energy", "method": {"name": "r²SCAN+rVV10", "program": "our DFT code", "known_error": "On compounds with a large volume per atom in our tests, it missed measured formation enthalpies by 0.06 eV per atom and volumes by 1.7% on average."}, "notes": ["A learned potential took the relaxation's first steps, and DFT finished it. No distortion of lower symmetry was looked for, except any that an order of spins or orbitals brings, so the crystal may be unstable against one.", "The values with spin–orbit coupling rest on a further run, with no atom moved. All the others leave it out. In our tests on six compounds, our DFT code and VASP differed by 0.01 eV per atom on average in the coupling's effect on the formation energy.", "The hull is built from a list of measured and predicted phases of these elements, in the same method. Most of those were relaxed by a learned potential and then loosely by DFT, which in a few left the potential's cell as it was.", "A label such as At1 counts that element's sites, in the structure's order.", "Nearly all the compounds of At from which the hull is built are copies of like elements' compounds, so a missing competing phase is likelier than usual.", "Spin–orbit coupling, left out unless a result names it, is strong in At. In our r²SCAN tests it raised four astatides' formation energies by 0.2 eV per At atom, lowered KAtF₄'s by as much, and narrowed the astatides' gaps by up to 0.9 eV.", "Astatine has no stable isotope, so this crystal is radioactive.", "The gap in r²SCAN+rVV10 is typically 20 to 30% too narrow, by our tests.", "With spin–orbit coupling a gap in r²SCAN+rVV10 is usually too narrow, so it needn't be nearer the real one than the gap without."], "structure": {"cell": {"a": 5.93, "c": 18.498}, "sites": [["Rb", "4e", 0, 0, 0.362], ["Mg", "2a", 0, 0, 0], ["At", "4c", 0, 0.5, 0], ["At", "4e", 0, 0, 0.1631]], "relaxed_in": "r²SCAN+rVV10", "before_relaxation": {"source": "a guess, made by putting other elements into another crystal's structure, with its cell estimated from like compounds, by learned potentials and a fit to DFT's volumes", "space_group": "I4/mmm", "cell": {"a": 5.981, "c": 18.831}, "sites": [["Rb", "4e", 0, 0, 0.3618], ["Mg", "2a", 0, 0, 0], ["At", "4c", 0, 0.5, 0], ["At", "4e", 0, 0, 0.1583]]}}, "values": {"formation_energy_eV_per_atom": -1.231, "energy_above_hull_meV_per_atom": 46, "band_gap_eV": 2.37, "gap_is_direct": false, "least_direct_gap_eV": 2.68, "density_g_per_cm3": 5.29, "volume_Å3_per_atom": 46.46, "magnetic_order": "none", "formation_energy_with_spin_orbit_eV_per_atom": -1.111, "band_gap_with_spin_orbit_eV": 1.74, "least_direct_gap_with_spin_orbit_eV": 1.89, "dimensions_of_bonding": 3, "is_polar": false, "nearest_neighbours_Å": {"Mg–At": 2.96, "Rb–At": 3.68}, "neighbours": {"Rb": "9 At (1 at 3.68, 4 at 3.91 and 4 at 4.22 Å)", "Mg": "6 At (4 at 2.96 and 2 at 3.02 Å) [MgAt₆ octahedron]", "At1": "2 Mg at 2.96 Å (180° apart) and 4 Rb at 3.91 Å", "At2": "1 Mg at 3.02 Å and 5 Rb (1 at 3.68 and 4 at 4.22 Å)"}, "lowest_mixture_of_other_formulas": [{"formula": "RbAt", "space_group": "Pm-3m", "share_of_atoms": 0.571, "formation_energy_eV_per_atom": -1.516, "structure_is_by_analogy": true}, {"formula": "MgAt2", "space_group": "P-3m1", "share_of_atoms": 0.429, "formation_energy_eV_per_atom": -0.958, "structure_is_by_analogy": true}], "energy_above_that_mixture_meV_per_atom": 46}, "notes_on_the_results": {"notes": ["The formation energy is relative to bcc Rb, hcp Mg and solid At₂ (a calculated form, as the solid has never been made).", "Another structure of this formula, one built by analogy with a form of Rb₂ZnI₄, in space group P2_1/m, lies 42 meV per atom below the crystal. That structure has a formation energy of −1.272 eV per atom and 47.4 Å³ per atom, and is listed with 14 atoms in its primitive cell. On its own mesh of k-points, that structure's gap is 3.0 eV in r²SCAN+rVV10.", "The relaxed crystal is itself among the listed phases, one built by analogy with a form of Rb₂MgCl₄.", "No moments survive from a start with parallel spins.", "The band gap is indirect, from the zone-boundary point k = (0.5, 0.5, 0) to Γ. The least direct gap lies at Γ. Here k is in the reciprocal axes of the conventional cell."]}, "run_times": {"relaxation_and_ground_state": ["The learned potential PET-MAD, first guess at the structure, which DFT may not use (7 atoms): 15 s on 4 vCPUs (Intel Xeon).", "Our DFT code, r²SCAN+rVV10 single point, 2 runs (7 atoms, 32 k-points): 14 s and 30 s (spin-polarised) on 4 vCPUs (Intel Xeon).", "Our DFT code, r²SCAN+rVV10 relaxation (7 atoms, 32 k-points, 18 steps): 2.9 min on 4 vCPUs (Intel Xeon).", "Our DFT code, r²SCAN+rVV10 relaxation (7 atoms, 147 k-points, 2 steps): 42 s on 16 vCPUs (Intel Xeon).", "Our DFT code, r²SCAN+rVV10 single point with band energies, 2 runs (7 atoms, 32 k-points): 14 s (bands at 14 k-points) and 23 s (bands at 40 k-points) on 4 vCPUs (Intel Xeon).", "Our DFT code, r²SCAN+rVV10+SOC single point with band energies, 2 runs (7 atoms, 32 k-points): 27 s (bands at 10 k-points) and 1.8 min (with a search for the band edges) on 16 vCPUs (Intel Xeon).", "Together these used 64 vCPU-minutes."]}}